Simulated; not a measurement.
{"material": "P-6m2 TaN(11-20) on Pnma NdBO₃(101)", "family": "metals on semiconductors and insulators", "design": {"substrate": "NdBO3", "film": "TaN P-6m2", "fit": 1}, "method": "One abrupt interface between two stoichiometric slabs in vacuum, at 0 K, with the film strained to the substrate. Indices are on the axes of each space group's standard setting. Each crystal was relaxed beforehand in r²SCAN+rVV10 in VASP. The learned potential PET-MAD ranked its faces and endings, and with D3 chose the arrangement, and but for magnetic metals and some other magnets set the film's thinning and inner displacements and each slab's far face, which DFT holds as they are. r²SCAN+rVV10 in our DFT code (PAW, 480 eV, dipole correction) relaxed up to 6 Å on each side of the interface, and the same atoms of each slab alone, for up to three pairs of endings. The values are those of the pair with the highest work of separation less the cost of its two cuts, which is the potential's less what the bare slabs gain in DFT. Band edges are those of the unstrained bulk crystals in HSE06, plus any spin–orbit shift from r²SCAN in VASP, lined up by the atoms' potentials in each slab's middle, and followed to the interface along any field there.", "check_against_measurements": {"summary": "The barriers were compared with published measurements on 249 pairs, whatever face was measured and with a pair's two barriers related by its measured gap, and were 0.45 eV off for electrons and 0.53 for holes (root mean square), with the largest misses on wide gaps. Their differences between two substrates under one metal beat predicting none, though for electrons only narrowly without the gaps of over 5 eV, but those between two metals on one substrate didn't: they were 0.44 eV off against 0.38, though 70% of those measured at 0.2 eV or more had the right sign. The works were compared with those of 62 pairs, mostly from liquid drops on ceramics or glass and then raised by 28% (the median by which the solid metals' calculated surface energies exceed their liquids' measured surface tensions), and were 0.76 J/m² too high on average, most of all on nitrides, SiC and diamond, and their differences were worse than predicting none (1.04 against 0.54 J/m²). The dipole is unchecked. Where two metals' barriers were calculated to differ by 0.65 eV or more, the measured difference was typically a third of that, so a ranking of metals is the calculation's, and may not hold in real contacts. The 25 electron barriers that were calculated at 0.6 eV or less, with 1.5 eV or more for holes, were 0.5 eV too low on average. About a fifth of the library was added after this comparison: most of its magnets, ordered alloys and semimetals, every crystal of over 24 atoms, and those with Pr, Nd or a noble gas. Eleven electron barriers with those metals, seven of them Cr's, were then 0.77 eV off, or 0.43 without Cr on BN, which was 2.2 eV too low. Three more were stopped unfinished.", "properties": {"electron barrier": {"bar": "missed, with an error in a change of substrate of 0.63 eV, against a bar of 0.40 and 1.31 for predicting no change", "least_change_taken_as_resolved": "0.65 eV"}, "hole barrier": {"bar": "missed, with an error in a change of substrate of 0.80 eV, against a bar of 0.40 and 1.71 for predicting no change", "least_change_taken_as_resolved": "0.8 eV"}}, "failed": {"a barrier's change between two metals on one substrate": "an error of 0.44 eV, against a bar of 0.40 and 0.38 for predicting no change", "work of separation": "an error in a change of 1.04 J/m², against a bar of 0.45 and 0.54 for predicting no change"}}, "known_limit": "Against measurements of liquid metals on crystals with a gap, this method's works of separation did worse than predicting no change. They are those of ideal, clean faces, and can be many times the measured ones, above all on diamond, SiC and nitrides.", "warnings": ["The 4f electrons of Nd are held in the core, as for a trivalent atom, by pslibrary's PAW files with an added f projector that was set by agreement with VASP.", "In real NdBO₃, 4f levels can lie inside this gap, which may then be narrower by half an eV or more, and neither code has them.", "Nothing tests how far the two crystals would react in time, or whether this interface could be grown. Other faces, endings or oxygen contents can give very different values."], "caution": "Some of these results are doubtful; see the notes after them.", "substrate": {"formula": "NdBO3", "space_group": "Pnma", "lattice_lengths_A": [5.695, 5.04, 8.076], "face": "(101)", "cells_in_the_ending": 1, "outer_planes_before_relaxing": "O₂, NdB at 0.4 Å, NdO₂ at 0.9 Å, BO at 1.2 Å", "on_the_relaxed_bare_face": "each element's outermost atom lies at a depth of 0.0 Å for O, 0.3 Å for B and 0.5 Å for Nd", "hse06_gap_eV": 6.42, "r2scan_rvv10_gap_without_spin_orbit_coupling_eV": 5.26, "spin_orbit_coupling_included": true, "bare_ionisation_energy_eV": 6.78, "bare_electron_affinity_eV": 0.36}, "film": {"formula": "TaN", "space_group": "P-6m2", "lattice_lengths_A": [2.931, 2.931, 2.881], "face": "(11-20)", "cells_in_the_ending": 1, "outer_planes_before_relaxing": "TaN, TaN at 1.5 Å, TaN at 2.9 Å", "on_the_relaxed_bare_face": "each element's outermost atom lies at a depth of 0.0 Å for Ta and 0.1 Å for N", "note": "The lattice lengths are the unstrained crystal's, and the bare levels the strained film's.", "bare_work_function_eV": 4.78}, "fit": "7 cells of TaN(11-20) on 2 of NdBO₃(101), with [1-100] along [010], in 99.6 Å² and 272 atoms; the film is strained by −0.7% and −2.0% in the plane and +0.6% along its normal", "values": {"electron_barrier_eV": 2.01, "hole_barrier_eV": 4.41, "work_of_separation_J_per_m2": 1.73, "shortest_distance_across_A": 2.06, "interface_dipole_eV": 2.41}, "standard_errors": {}, "definitions": {"electron_barrier_eV": "The substrate's conduction edge less the Fermi level.", "hole_barrier_eV": "The Fermi level less the substrate's valence edge.", "work_of_separation_J_per_m2": "The energy to part the interface into two relaxed slabs, with the film still strained.", "shortest_distance_across_A": "The shortest distance between an atom of the substrate and one of the film.", "interface_dipole_eV": "How far joining raises the film's levels against the substrate's, from where a common vacuum level puts them."}, "search": ["the learned potential PET-MAD, with D3's dispersion, relaxed 32 placings, and has a work of separation of 1.96 J/m² for this one", "NdBO₃ ends, before relaxing and in one cell of its face, in O₂, NdB at 0.4 Å, NdO₂ at 0.9 Å, BO at 1.2 Å", "TaN ends, before relaxing and in one cell of its face, in TaN, TaN at 1.5 Å, TaN at 2.9 Å", "the potential has no spin, and was given La in place of Nd"], "other_endings": [], "bonding": "shortest distance across 2.06 Å (Ta–O, the film's atom first); contacts within 1.17 times their covalent radii and 0.7 Å of both atoms' shortest: Ta–O 8.0 per nm² at 2.06–2.65 Å, N–Nd 3.0 per nm² at 2.52–2.82 Å, Ta–B 2.0 per nm² at 2.69–2.72 Å", "structure": {"cell_A": [[5.04, 0.0, 0.0], [0.0, 19.764, 0.0], [0.0, 0.0, 43.2]], "symbols": "O O Nd B O O Nd O B O O B O Nd O O B Nd O O O O Nd B O O Nd O B O O B O Nd O O B Nd O O O O Nd B O O Nd O B O O B O Nd O O B Nd O O O O Nd B O O Nd O B O O B O Nd O O B Nd O O O O Nd B O O Nd O B O O B O Nd O O B Nd O O O O Nd B O O Nd O B O O B O Nd O O B Nd O O O O Nd B O O Nd O B O O B O Nd O O B Nd O O O O Nd B O O Nd O B O O B O Nd O O B Nd O O Ta N Ta N Ta N Ta N Ta N Ta N Ta N Ta N Ta N Ta N Ta N Ta N Ta N Ta N Ta N Ta N Ta N Ta N Ta N Ta N Ta N Ta N Ta N Ta N Ta N Ta N Ta N Ta N Ta N Ta N Ta N Ta N Ta N Ta N Ta N Ta N Ta N Ta N Ta N Ta N Ta N Ta N Ta N Ta N Ta N Ta N Ta N Ta N Ta N Ta N Ta N Ta N Ta N Ta N Ta N Ta N", "substrate_atoms": 160, "positions_from_the_learned_potential_A": [[4.99, 9.72, 6.59], [2.56, 9.73, 6.6], [1.26, 1.92, 7.11], [3.78, 0.34, 6.97], [0.08, 4.06, 7.45], [2.43, 4.04, 7.48], [1.26, 8.1, 7.74], [3.78, 1.48, 7.77], [1.26, 4.67, 7.75], [3.78, 7.42, 8.27], [1.26, 5.84, 8.5], [3.78, 8.42, 9.21], [1.26, 1.74, 9.42], [3.78, 5.14, 9.19], [4.96, 8.97, 9.63], [2.6, 8.98, 9.63], [1.26, 2.94, 10.11], [3.78, 1.34, 10.2], [0.08, 3.48, 10.52], [2.44, 3.48, 10.53], [4.96, 6.39, 11.33], [2.6, 6.39, 11.33], [1.26, 8.48, 11.69], [3.78, 6.93, 11.76], [0.08, 0.84, 12.23], [2.44, 0.84, 12.23], [1.26, 4.67, 12.52], [3.78, 8.09, 12.53], [1.26, 1.42, 12.61], [3.78, 4.05, 13.17], [1.26, 2.48, 13.47], [3.78, 5.11, 14.03], [1.26, 8.33, 14.11], [3.78, 1.86, 14.13], [4.96, 5.69, 14.42], [2.6, 5.69, 14.42], [1.26, 9.5, 14.82], [3.78, 7.92, 14.92], [0.08, 0.17, 15.24], [2.44, 0.17, 15.24], [4.96, 3.08, 16.06], [2.6, 3.08, 16.06], [1.26, 5.21, 16.38], [3.78, 3.63, 16.48], [0.08, 7.44, 16.88], [2.44, 7.44, 16.88], [1.26, 1.39, 17.17], [3.78, 4.8, 17.18], [1.26, 8.02, 17.26], [3.78, 0.77, 17.82], [1.26, 9.08, 18.13], [3.78, 1.83, 18.69], [1.26, 5.04, 18.77], [3.78, 8.46, 18.78], [4.96, 2.41, 19.07], [2.6, 2.41, 19.07], [1.26, 6.18, 19.54], [3.8, 4.65, 19.62], [0.09, 6.76, 19.96], [2.42, 6.71, 20.04], [5.0, 9.55, 20.77], [2.64, 9.6, 21.04], [1.22, 1.97, 21.07], [3.75, 0.32, 21.27], [0.28, 4.31, 21.48], [2.62, 4.12, 21.8], [1.17, 7.85, 21.97], [3.74, 1.42, 22.07], [1.43, 4.71, 22.13], [3.75, 7.06, 22.9], [1.33, 5.64, 23.14], [3.76, 7.98, 23.92], [1.85, 0.87, 24.38], [4.09, 4.86, 23.76], [4.72, 8.94, 23.84], [2.74, 7.93, 24.91], [1.76, 2.24, 24.13], [4.36, 0.87, 24.49], [0.67, 2.73, 23.54], [2.81, 3.0, 24.59], [4.99, 19.6, 6.59], [2.56, 19.61, 6.6], [1.26, 11.81, 7.11], [3.78, 10.22, 6.97], [0.08, 13.94, 7.45], [2.43, 13.92, 7.48], [1.26, 17.98, 7.74], [3.78, 11.36, 7.77], [1.26, 14.56, 7.75], [3.78, 17.3, 8.27], [1.26, 15.72, 8.5], [3.78, 18.3, 9.21], [1.26, 11.62, 9.42], [3.78, 15.02, 9.19], [4.96, 18.86, 9.63], [2.6, 18.86, 9.63], [1.26, 12.82, 10.11], [3.78, 11.23, 10.2], [0.08, 13.36, 10.52], [2.44, 13.36, 10.53], [4.96, 16.28, 11.33], [2.6, 16.28, 11.33], [1.26, 18.36, 11.69], [3.78, 16.82, 11.76], [0.08, 10.72, 12.23], [2.44, 10.72, 12.23], [1.26, 14.55, 12.52], [3.78, 17.97, 12.53], [1.26, 11.3, 12.61], [3.78, 13.93, 13.17], [1.26, 12.36, 13.47], [3.78, 14.99, 14.03], [1.26, 18.21, 14.11], [3.78, 11.74, 14.13], [4.96, 15.57, 14.42], [2.6, 15.57, 14.42], [1.26, 19.38, 14.82], [3.78, 17.8, 14.92], [0.08, 10.05, 15.24], [2.44, 10.05, 15.24], [4.96, 12.96, 16.06], [2.6, 12.96, 16.06], [1.26, 15.09, 16.38], [3.78, 13.51, 16.48], [0.08, 17.32, 16.88], [2.44, 17.32, 16.88], [1.26, 11.27, 17.17], [3.78, 14.68, 17.18], [1.26, 17.9, 17.26], [3.78, 10.65, 17.82], [1.26, 18.96, 18.13], [3.78, 11.71, 18.69], [1.26, 14.93, 18.77], [3.78, 18.34, 18.78], [4.96, 12.29, 19.07], [2.6, 12.29, 19.07], [1.28, 16.07, 19.47], [3.82, 14.51, 19.63], [0.12, 16.68, 19.88], [2.46, 16.59, 19.94], [4.93, 19.59, 20.77], [2.56, 19.54, 20.84], [1.32, 11.84, 21.11], [3.87, 10.15, 21.28], [0.34, 14.24, 21.39], [2.61, 13.99, 21.97], [1.23, 17.75, 21.81], [4.0, 11.36, 21.89], [1.4, 14.64, 22.14], [3.68, 17.05, 22.46], [1.28, 15.63, 23.09], [3.82, 17.87, 23.53], [1.8, 11.39, 23.58], [3.98, 15.05, 23.81], [4.95, 18.6, 23.63], [2.83, 17.9, 24.51], [1.52, 12.64, 24.05], [4.19, 11.12, 24.4], [0.31, 13.15, 23.76], [2.46, 13.29, 24.92], [4.43, 14.8, 36.61], [2.94, 16.21, 36.55], [2.04, 14.8, 35.25], [0.34, 16.21, 35.24], [4.54, 14.8, 33.74], [2.86, 16.21, 33.72], [2.02, 14.8, 32.27], [0.35, 16.21, 32.27], [4.54, 14.8, 30.79], [2.86, 16.21, 30.8], [2.01, 14.8, 29.34], [0.33, 16.21, 29.32], [4.51, 14.8, 27.81], [2.82, 16.21, 27.81], [1.86, 14.78, 26.47], [0.42, 16.22, 26.43], [4.43, 17.62, 36.61], [2.94, 19.03, 36.55], [2.04, 17.62, 35.25], [0.34, 19.03, 35.24], [4.54, 17.62, 33.74], [2.86, 19.03, 33.72], [2.02, 17.62, 32.27], [0.35, 19.03, 32.27], [4.54, 17.62, 30.78], [2.87, 19.03, 30.8], [2.02, 17.62, 29.31], [0.34, 19.02, 29.34], [4.56, 17.62, 27.79], [2.84, 19.02, 27.85], [2.01, 17.59, 26.29], [0.42, 19.02, 26.48], [4.43, 0.68, 36.61], [2.94, 2.09, 36.55], [2.04, 0.68, 35.25], [0.34, 2.09, 35.24], [4.54, 0.68, 33.74], [2.86, 2.09, 33.72], [2.02, 0.68, 32.27], [0.35, 2.09, 32.27], [4.55, 0.68, 30.8], [2.88, 2.1, 30.81], [2.02, 0.68, 29.38], [0.35, 2.1, 29.35], [4.55, 0.68, 27.85], [2.85, 2.1, 27.87], [1.93, 0.68, 26.54], [0.39, 2.11, 26.48], [4.43, 3.51, 36.61], [2.94, 4.92, 36.55], [2.04, 3.51, 35.25], [0.34, 4.92, 35.24], [4.54, 3.51, 33.74], [2.86, 4.92, 33.72], [2.02, 3.51, 32.27], [0.35, 4.92, 32.27], [4.55, 3.51, 30.79], [2.87, 4.92, 30.8], [2.03, 3.51, 29.34], [0.35, 4.92, 29.33], [4.57, 3.52, 27.82], [2.86, 4.93, 27.84], [2.0, 3.57, 26.44], [0.47, 4.93, 26.44], [4.43, 6.33, 36.61], [2.94, 7.74, 36.55], [2.04, 6.33, 35.25], [0.34, 7.74, 35.24], [4.54, 6.33, 33.74], [2.86, 7.74, 33.72], [2.02, 6.33, 32.27], [0.35, 7.74, 32.27], [4.55, 6.33, 30.79], [2.87, 7.74, 30.8], [2.03, 6.33, 29.32], [0.35, 7.73, 29.34], [4.58, 6.34, 27.79], [2.88, 7.74, 27.83], [1.98, 6.36, 26.39], [0.42, 7.74, 26.5], [4.43, 9.15, 36.61], [2.94, 10.56, 36.55], [2.04, 9.15, 35.25], [0.34, 10.56, 35.24], [4.54, 9.15, 33.74], [2.86, 10.56, 33.72], [2.02, 9.15, 32.27], [0.35, 10.56, 32.27], [4.55, 9.15, 30.8], [2.87, 10.56, 30.81], [2.02, 9.15, 29.34], [0.33, 10.56, 29.36], [4.56, 9.14, 27.83], [2.82, 10.55, 27.9], [1.97, 9.16, 26.45], [0.43, 10.55, 26.53], [4.43, 11.98, 36.61], [2.94, 13.39, 36.55], [2.04, 11.98, 35.25], [0.34, 13.39, 35.24], [4.54, 11.98, 33.74], [2.86, 13.39, 33.72], [2.02, 11.98, 32.27], [0.35, 13.39, 32.27], [4.54, 11.97, 30.8], [2.86, 13.39, 30.81], [2.01, 11.97, 29.37], [0.32, 13.39, 29.35], [4.52, 11.97, 27.85], [2.82, 13.39, 27.88], [1.9, 11.96, 26.56], [0.3, 13.36, 26.51]], "relaxed_positions_A": [[4.99, 9.72, 6.59], [2.56, 9.73, 6.6], [1.26, 1.92, 7.11], [3.78, 0.34, 6.97], [0.08, 4.06, 7.45], [2.43, 4.04, 7.48], [1.26, 8.1, 7.74], [3.78, 1.48, 7.77], [1.26, 4.67, 7.75], [3.78, 7.42, 8.27], [1.26, 5.84, 8.5], [3.78, 8.42, 9.21], [1.26, 1.74, 9.42], [3.78, 5.14, 9.19], [4.96, 8.97, 9.63], [2.6, 8.98, 9.63], [1.26, 2.94, 10.11], [3.78, 1.34, 10.2], [0.08, 3.48, 10.52], [2.44, 3.48, 10.53], [4.96, 6.39, 11.33], [2.6, 6.39, 11.33], [1.26, 8.48, 11.69], [3.78, 6.93, 11.76], [0.08, 0.84, 12.23], [2.44, 0.84, 12.23], [1.26, 4.67, 12.52], [3.78, 8.09, 12.53], [1.26, 1.42, 12.61], [3.78, 4.05, 13.17], [1.26, 2.48, 13.47], [3.78, 5.11, 14.03], [1.26, 8.33, 14.11], [3.78, 1.86, 14.13], [4.96, 5.69, 14.42], [2.6, 5.69, 14.42], [1.26, 9.5, 14.82], [3.78, 7.92, 14.92], [0.08, 0.17, 15.24], [2.44, 0.17, 15.24], [4.96, 3.08, 16.06], [2.6, 3.08, 16.06], [1.26, 5.21, 16.38], [3.78, 3.63, 16.48], [0.08, 7.44, 16.88], [2.44, 7.44, 16.88], [1.26, 1.39, 17.17], [3.78, 4.8, 17.18], [1.26, 8.02, 17.26], [3.78, 0.77, 17.82], [1.26, 9.08, 18.13], [3.78, 1.83, 18.69], [1.26, 5.04, 18.77], [3.78, 8.46, 18.78], [4.96, 2.41, 19.07], [2.6, 2.41, 19.07], [1.27, 6.2, 19.5], [3.8, 4.66, 19.58], [0.09, 6.78, 19.92], [2.45, 6.75, 19.94], [4.94, 9.55, 20.67], [2.58, 9.61, 21.02], [1.22, 1.97, 21.03], [3.79, 0.34, 21.2], [0.28, 4.24, 21.32], [2.63, 4.15, 21.64], [1.12, 7.87, 21.92], [3.84, 1.47, 21.97], [1.42, 4.71, 21.95], [3.79, 7.07, 22.79], [1.29, 5.69, 22.89], [3.8, 8.0, 23.8], [1.96, 0.94, 24.22], [4.1, 4.85, 23.52], [4.74, 8.99, 23.67], [2.8, 7.94, 24.8], [1.89, 2.3, 24.0], [4.52, 0.95, 24.41], [0.81, 2.82, 23.4], [2.97, 3.01, 24.48], [4.99, 19.6, 6.59], [2.56, 19.61, 6.6], [1.26, 11.81, 7.11], [3.78, 10.22, 6.97], [0.08, 13.94, 7.45], [2.43, 13.92, 7.48], [1.26, 17.98, 7.74], [3.78, 11.36, 7.77], [1.26, 14.56, 7.75], [3.78, 17.3, 8.27], [1.26, 15.72, 8.5], [3.78, 18.3, 9.21], [1.26, 11.62, 9.42], [3.78, 15.02, 9.19], [4.96, 18.86, 9.63], [2.6, 18.86, 9.63], [1.26, 12.82, 10.11], [3.78, 11.23, 10.2], [0.08, 13.36, 10.52], [2.44, 13.36, 10.53], [4.96, 16.28, 11.33], [2.6, 16.28, 11.33], [1.26, 18.36, 11.69], [3.78, 16.82, 11.76], [0.08, 10.72, 12.23], [2.44, 10.72, 12.23], [1.26, 14.55, 12.52], [3.78, 17.97, 12.53], [1.26, 11.3, 12.61], [3.78, 13.93, 13.17], [1.26, 12.36, 13.47], [3.78, 14.99, 14.03], [1.26, 18.21, 14.11], [3.78, 11.74, 14.13], [4.96, 15.57, 14.42], [2.6, 15.57, 14.42], [1.26, 19.38, 14.82], [3.78, 17.8, 14.92], [0.08, 10.05, 15.24], [2.44, 10.05, 15.24], [4.96, 12.96, 16.06], [2.6, 12.96, 16.06], [1.26, 15.09, 16.38], [3.78, 13.51, 16.48], [0.08, 17.32, 16.88], [2.44, 17.32, 16.88], [1.26, 11.27, 17.17], [3.78, 14.68, 17.18], [1.26, 17.9, 17.26], [3.78, 10.65, 17.82], [1.26, 18.96, 18.13], [3.78, 11.71, 18.69], [1.26, 14.93, 18.77], [3.78, 18.34, 18.78], [4.96, 12.29, 19.07], [2.6, 12.29, 19.07], [1.27, 16.09, 19.46], [3.76, 14.5, 19.56], [0.1, 16.67, 19.89], [2.47, 16.63, 19.88], [4.95, 19.58, 20.67], [2.59, 19.57, 20.81], [1.27, 11.79, 21.05], [3.83, 10.16, 21.23], [0.13, 14.06, 21.3], [2.45, 14.04, 21.7], [1.24, 17.83, 21.75], [4.0, 11.38, 21.81], [1.21, 14.62, 21.91], [3.39, 17.22, 22.75], [1.05, 15.68, 22.74], [3.85, 18.08, 23.71], [1.76, 11.47, 23.42], [3.81, 15.02, 23.46], [5.07, 18.64, 23.53], [3.08, 18.51, 24.78], [1.5, 12.71, 23.94], [4.22, 11.17, 24.25], [0.29, 13.25, 23.77], [2.52, 13.29, 24.76], [4.54, 14.8, 36.54], [3.05, 16.22, 36.48], [2.15, 14.8, 35.18], [0.45, 16.21, 35.17], [4.65, 14.8, 33.67], [2.97, 16.21, 33.66], [2.13, 14.8, 32.21], [0.46, 16.21, 32.21], [4.64, 14.81, 30.73], [2.97, 16.22, 30.73], [2.12, 14.8, 29.26], [0.43, 16.22, 29.25], [4.64, 14.79, 27.75], [2.97, 16.21, 27.76], [2.01, 14.79, 26.36], [0.54, 16.19, 26.42], [4.54, 17.63, 36.54], [3.05, 19.04, 36.48], [2.15, 17.63, 35.18], [0.45, 19.04, 35.17], [4.65, 17.63, 33.67], [2.97, 19.04, 33.66], [2.13, 17.63, 32.21], [0.46, 19.04, 32.21], [4.65, 17.63, 30.72], [2.98, 19.04, 30.73], [2.14, 17.63, 29.24], [0.45, 19.03, 29.24], [4.69, 17.62, 27.74], [3.0, 19.03, 27.75], [2.1, 17.49, 26.28], [0.57, 19.03, 26.39], [4.54, 0.69, 36.54], [3.05, 2.1, 36.48], [2.15, 0.69, 35.18], [0.45, 2.1, 35.17], [4.65, 0.69, 33.67], [2.97, 2.1, 33.66], [2.13, 0.69, 32.21], [0.46, 2.1, 32.21], [4.66, 0.69, 30.71], [2.98, 2.1, 30.73], [2.15, 0.69, 29.25], [0.46, 2.11, 29.24], [4.68, 0.69, 27.73], [3.0, 2.11, 27.74], [2.08, 0.63, 26.36], [0.57, 2.12, 26.35], [4.54, 3.51, 36.54], [3.05, 4.92, 36.48], [2.15, 3.51, 35.18], [0.45, 4.92, 35.17], [4.65, 3.51, 33.67], [2.97, 4.92, 33.66], [2.13, 3.51, 32.21], [0.46, 4.92, 32.21], [4.66, 3.51, 30.71], [2.98, 4.92, 30.73], [2.15, 3.51, 29.25], [0.46, 4.92, 29.24], [4.71, 3.52, 27.73], [3.0, 4.95, 27.78], [2.15, 3.67, 26.33], [0.6, 4.95, 26.38], [4.54, 6.33, 36.54], [3.05, 7.74, 36.48], [2.15, 6.33, 35.18], [0.45, 7.74, 35.17], [4.65, 6.33, 33.67], [2.97, 7.74, 33.66], [2.13, 6.33, 32.21], [0.46, 7.74, 32.21], [4.66, 6.33, 30.72], [2.98, 7.74, 30.73], [2.15, 6.34, 29.24], [0.44, 7.74, 29.25], [4.69, 6.35, 27.72], [3.0, 7.75, 27.77], [2.1, 6.37, 26.3], [0.52, 7.76, 26.41], [4.54, 9.16, 36.54], [3.05, 10.57, 36.48], [2.15, 9.16, 35.18], [0.45, 10.57, 35.17], [4.65, 9.16, 33.67], [2.97, 10.57, 33.66], [2.13, 9.16, 32.21], [0.46, 10.57, 32.21], [4.65, 9.15, 30.73], [2.97, 10.56, 30.74], [2.13, 9.15, 29.27], [0.43, 10.56, 29.27], [4.67, 9.15, 27.75], [2.95, 10.55, 27.83], [2.08, 9.22, 26.34], [0.52, 10.57, 26.43], [4.54, 11.98, 36.54], [3.05, 13.39, 36.48], [2.15, 11.98, 35.18], [0.45, 13.39, 35.17], [4.65, 11.98, 33.67], [2.97, 13.39, 33.66], [2.13, 11.98, 32.21], [0.46, 13.39, 32.21], [4.65, 11.98, 30.74], [2.97, 13.4, 30.74], [2.12, 11.97, 29.29], [0.42, 13.39, 29.28], [4.63, 11.97, 27.78], [2.96, 13.39, 27.81], [2.04, 11.93, 26.46], [0.44, 13.36, 26.47]], "largest_force_eV_per_A": 0.097}, "notes_on_the_results": {"warnings": ["The joined cell has rearranged, moving an atom of O in NdBO₃ by 1.5 Å, and another search could end elsewhere."]}, "run_times": ["structure search with the learned potential PET-MAD and D3 (272 atoms): 917 s on 16 vCPUs (AMD EPYC).", "r²SCAN+rVV10 potentials and edges of a bulk crystal in our DFT code (20 atoms): 11 s on 16 vCPUs (Intel Xeon).", "HSE06 band edges of a bulk crystal in our DFT code (20 atoms): 146 s on 16 vCPUs (AMD EPYC).", "r²SCAN+rVV10 relaxation of a slab in our DFT code, 3 runs (112 to 272 atoms): 238 to 3,783 s each on 16 vCPUs (AMD EPYC).", "r²SCAN+rVV10 single point of a slab in our DFT code (272 atoms): 312 s on 60 vCPUs (Intel Xeon).", "r²SCAN+rVV10 single point of a slab in our DFT code, 2 runs (112 to 160 atoms): 113 to 183 s each on 16 vCPUs (Intel Xeon)."]}